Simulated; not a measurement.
{"material": "Pnma SrSnO₃(010) on I-42m Cu₂CdGeSe₄(001)", "family": "junctions of semiconductors and insulators", "design": {"substrate": "Cu2CdGeSe4", "film": "SrSnO3", "fit": 1}, "method": "One abrupt interface between two stoichiometric slabs in vacuum, at 0 K, with the film strained to the substrate. Indices are on the axes of each space group's standard setting. Each crystal was relaxed beforehand in r²SCAN+rVV10 in VASP. The learned potential PET-MAD ranked its faces and endings, and with D3 chose the arrangement, and but for magnetic metals and some other magnets set the film's thinning and inner displacements and each slab's far face, which DFT holds as they are. r²SCAN+rVV10 in our DFT code (PAW, 480 eV, dipole correction) relaxed up to 6 Å on each side of the interface, and the same atoms of each slab alone, for up to three pairs of endings. The values are those of the pair with the highest work of separation less the cost of its two cuts, which is the potential's less what the bare slabs gain in DFT. Band edges are those of the unstrained bulk crystals in HSE06, plus any spin–orbit shift from r²SCAN in VASP, lined up by the atoms' potentials in each slab's middle, and followed to the interface along any field there.", "check_against_measurements": {"summary": "The valence offsets were compared with published measurements on 103 pairs, whatever face was measured, and the conduction offsets on 40, many of them derived from measured gaps. They were 0.91 and 0.93 eV off (root mean square). Half of the valence offsets were within 0.38 eV, but 19 missed by over 1 eV, and the worst by 3.9 eV. Sorted afterwards, those with a face that is said to be made neutral by a partly filled plane, or with a warning of a field, did no better than predicting no change, and those with a gap of over 6 eV were about 1.2 eV off. The work and the dipole are unchecked. About a fifth of the library was added after this comparison: most of its magnets, ordered alloys and semimetals, every crystal of over 24 atoms, and those with Pr, Nd or a noble gas.", "properties": {"valence offset": {"bar": "missed, with a mean error in a change of 0.92 eV, against a bar of 0.35 and 1.76 for predicting no change", "least_change_taken_as_resolved": "0.95 eV"}, "conduction offset": {"bar": "missed, with a mean error in a change of 0.70 eV, against a bar of 0.35 and 1.42 for predicting no change", "least_change_taken_as_resolved": "0.95 eV"}}}, "warnings": ["Nothing tests how far the two crystals would react in time, or whether this interface could be grown. Other faces, endings or oxygen contents can give very different values."], "caution": "Some of these results are doubtful; see the notes after them.", "substrate": {"formula": "Cu2CdGeSe4", "space_group": "I-42m", "lattice_lengths_A": [5.754, 5.754, 11.037], "face": "(001)", "cells_in_the_ending": 1, "outer_planes_before_relaxing": "Cu, Se₂ at 1.3 Å, CdGe at 2.8 Å (the cut goes through a plane of Cu₂, and leaves it partly filled, with Cu)", "on_the_relaxed_bare_face": "each element's outermost atom lies at a depth of 0.0 Å for Cu, 0.1 Å for Se, 1.5 Å for Cd and 1.6 Å for Ge", "hse06_gap_eV": 0.83, "r2scan_rvv10_gap_without_spin_orbit_coupling_eV": 0.17, "spin_orbit_coupling_included": true, "bare_ionisation_energy_eV": 5.3, "bare_electron_affinity_eV": 4.47}, "film": {"formula": "SrSnO3", "space_group": "Pnma", "lattice_lengths_A": [5.719, 8.081, 5.718], "face": "(010)", "cells_in_the_ending": 1, "outer_planes_before_relaxing": "Sn₂O₂, O₂ at 0.6 Å, Sr₂O₂ at 2.3 Å", "on_the_relaxed_bare_face": "each element's outermost atom lies at a depth of 0.0 Å for O, 0.2 Å for Sn and 2.1 Å for Sr", "note": "The lattice lengths are the unstrained crystal's, and the bare levels the strained film's.", "hse06_gap_eV": 3.57, "r2scan_rvv10_gap_without_spin_orbit_coupling_eV": 2.65, "spin_orbit_coupling_included": true, "bare_ionisation_energy_eV": 7.12, "bare_electron_affinity_eV": 3.55}, "fit": "1 cell of SrSnO₃(010) on 1 of Cu₂CdGeSe₄(001), with [001] along [100], in 33.1 Å² and 82 atoms; the film is strained by +0.6% and +0.6% in the plane and −0.3% along its normal", "values": {"valence_offset_eV": -1.39, "conduction_offset_eV": 1.35, "work_of_separation_J_per_m2": 0.84, "shortest_distance_across_A": 2.01, "interface_dipole_eV": 0.43, "alignment": "straddling (type I), with the lower conduction edge in Cu₂CdGeSe₄ and the higher valence edge in Cu₂CdGeSe₄"}, "standard_errors": {}, "definitions": {"valence_offset_eV": "The film's valence edge less the substrate's.", "conduction_offset_eV": "The film's conduction edge less the substrate's.", "work_of_separation_J_per_m2": "The energy to part the interface into two relaxed slabs, with the film still strained.", "shortest_distance_across_A": "The shortest distance between an atom of the substrate and one of the film.", "interface_dipole_eV": "How far joining raises the film's levels against the substrate's, from where a common vacuum level puts them."}, "search": ["the learned potential PET-MAD, with D3's dispersion, relaxed 48 placings of 2 pairs of endings, and has a work of separation of 0.84 J/m² for this one", "Cu₂CdGeSe₄ ends, before relaxing and in one cell of its face, in Cu, Se₂ at 1.3 Å, CdGe at 2.8 Å (the cut goes through a plane of Cu₂, and leaves it partly filled, with Cu)", "SrSnO₃ ends, before relaxing and in one cell of its face, in Sn₂O₂, O₂ at 0.6 Å, Sr₂O₂ at 2.3 Å"], "other_endings": ["in the same DFT with SrSnO₃ ending in Sr₂O₂, Sn₂O₂ at 1.9 Å, O₂ at 2.3 Å, which ranks 0.07 J/m² behind: valence offset −1.93 eV, conduction offset +0.82 eV, dipole −1.81 eV and work of separation 0.76 J/m², with a bare ionisation energy of 5.41 eV for SrSnO₃ and O–Cu nearest across (its joined cell's furthest atom, of Cu, moved 0.51 Å)"], "bonding": "shortest distance across 2.01 Å (O–Cu, the film's atom first); contacts within 1.17 times their covalent radii and 0.7 Å of both atoms' shortest: O–Cu 3.0 per nm² at 2.01 Å, Sn–Se 6.0 per nm² at 2.92–2.95 Å", "structure": {"cell_A": [[5.754, 0.0, 0.0], [0.0, 5.754, 0.0], [0.0, 0.0, 53.76]], "symbols": "Cu Se Se Cd Ge Se Se Cu Cu Se Se Cd Ge Se Se Cu Cu Se Se Cd Ge Se Se Cu Cu Se Se Cd Ge Se Se Cu Sr Sr O O O O Sn Sn O O Sr Sr O O O O Sn Sn O O Sr Sr O O O O Sn Sn O O Sr Sr O O O O Sn Sn O O Sr Sr O O O O Sn Sn O O", "substrate_atoms": 32, "positions_from_the_learned_potential_A": [[2.88, 0.01, 6.6], [1.17, 4.33, 6.66], [4.6, 1.44, 6.66], [2.87, 2.88, 8.11], [5.75, 5.75, 8.19], [4.41, 4.42, 9.67], [1.34, 1.33, 9.67], [5.75, 2.88, 10.92], [2.88, 5.75, 10.92], [4.2, 1.55, 12.19], [1.55, 4.2, 12.19], [0.0, 0.0, 13.68], [2.88, 2.88, 13.68], [1.55, 1.55, 15.18], [4.2, 4.2, 15.18], [2.88, 0.0, 16.44], [0.0, 2.88, 16.44], [1.33, 4.43, 17.7], [4.43, 1.33, 17.7], [2.88, 2.88, 19.2], [0.0, 0.0, 19.2], [4.43, 4.43, 20.7], [1.33, 1.33, 20.7], [5.75, 2.88, 21.94], [2.89, 0.02, 21.98], [4.24, 1.55, 23.23], [1.56, 4.19, 23.19], [0.03, 5.7, 24.73], [2.89, 2.87, 24.7], [1.61, 1.49, 26.16], [4.0, 4.4, 26.15], [5.75, 3.04, 26.76], [1.37, 4.19, 46.97], [4.44, 1.31, 46.97], [1.16, 1.61, 47.16], [4.66, 4.48, 47.16], [2.67, 5.58, 45.38], [3.15, 2.7, 45.37], [1.48, 1.5, 45.15], [4.34, 4.37, 45.15], [0.26, 3.17, 44.86], [5.55, 0.29, 44.87], [1.44, 4.55, 43.1], [4.37, 1.67, 43.1], [1.86, 1.41, 43.13], [3.96, 4.3, 43.13], [5.6, 0.25, 41.4], [0.21, 3.13, 41.41], [4.34, 4.38, 41.12], [1.47, 1.51, 41.12], [3.09, 2.76, 40.84], [2.72, 5.64, 40.83], [1.49, 4.23, 39.11], [4.31, 1.35, 39.11], [1.07, 1.6, 39.11], [4.74, 4.45, 39.11], [2.72, 5.64, 37.38], [3.09, 2.76, 37.37], [1.47, 1.51, 37.09], [4.34, 4.38, 37.09], [0.22, 3.13, 36.8], [5.6, 0.25, 36.81], [1.44, 4.54, 35.08], [4.38, 1.66, 35.08], [1.86, 1.42, 35.08], [3.95, 4.31, 35.08], [5.6, 0.25, 33.35], [0.21, 3.12, 33.37], [4.34, 4.38, 33.08], [1.47, 1.51, 33.07], [3.08, 2.77, 32.78], [2.72, 5.64, 32.76], [1.5, 4.24, 31.02], [4.31, 1.39, 31.02], [1.06, 1.6, 31.06], [4.75, 4.41, 31.07], [2.82, 5.72, 29.39], [2.99, 2.85, 29.34], [1.46, 1.45, 29.09], [4.35, 4.38, 29.1], [0.16, 3.06, 28.75], [5.64, 0.18, 28.8]], "relaxed_positions_A": [[2.88, 0.01, 6.6], [1.17, 4.33, 6.66], [4.6, 1.44, 6.66], [2.87, 2.88, 8.11], [5.75, 5.75, 8.19], [4.41, 4.42, 9.67], [1.34, 1.33, 9.67], [5.75, 2.88, 10.92], [2.88, 5.75, 10.92], [4.2, 1.55, 12.19], [1.55, 4.2, 12.19], [0.0, 0.0, 13.68], [2.88, 2.88, 13.68], [1.55, 1.55, 15.18], [4.2, 4.2, 15.18], [2.88, 0.0, 16.44], [0.0, 2.88, 16.44], [1.33, 4.43, 17.7], [4.43, 1.33, 17.7], [2.88, 2.88, 19.2], [0.0, 0.0, 19.2], [4.43, 4.43, 20.7], [1.33, 1.33, 20.7], [5.75, 2.87, 21.94], [2.89, 0.01, 21.96], [4.24, 1.55, 23.22], [1.56, 4.18, 23.18], [0.03, 5.7, 24.72], [2.89, 2.87, 24.7], [1.59, 1.5, 26.17], [3.99, 4.41, 26.16], [5.75, 3.06, 26.78], [1.37, 4.18, 46.97], [4.44, 1.3, 46.96], [1.16, 1.6, 47.15], [4.66, 4.47, 47.15], [2.67, 5.57, 45.38], [3.15, 2.69, 45.37], [1.48, 1.49, 45.15], [4.34, 4.36, 45.15], [0.26, 3.16, 44.86], [5.56, 0.28, 44.86], [1.44, 4.54, 43.1], [4.37, 1.66, 43.1], [1.86, 1.4, 43.13], [3.96, 4.29, 43.13], [5.6, 0.24, 41.4], [0.21, 3.12, 41.41], [4.34, 4.38, 41.12], [1.47, 1.5, 41.12], [3.09, 2.75, 40.84], [2.72, 5.63, 40.82], [1.49, 4.22, 39.1], [4.32, 1.35, 39.1], [1.08, 1.59, 39.1], [4.74, 4.44, 39.1], [2.72, 5.63, 37.38], [3.09, 2.75, 37.37], [1.47, 1.5, 37.09], [4.34, 4.38, 37.09], [0.22, 3.12, 36.8], [5.6, 0.24, 36.81], [1.44, 4.53, 35.07], [4.38, 1.65, 35.07], [1.86, 1.41, 35.07], [3.95, 4.3, 35.07], [5.61, 0.24, 33.35], [0.2, 3.11, 33.37], [4.34, 4.38, 33.07], [1.47, 1.5, 33.07], [3.08, 2.77, 32.78], [2.73, 5.64, 32.76], [1.5, 4.24, 31.02], [4.32, 1.39, 31.02], [1.07, 1.59, 31.06], [4.75, 4.4, 31.07], [2.82, 5.71, 29.39], [3.0, 2.84, 29.34], [1.47, 1.45, 29.09], [4.35, 4.38, 29.09], [0.18, 3.07, 28.78], [5.63, 0.2, 28.81]], "largest_force_eV_per_A": 0.059}, "notes_on_the_results": {"known_limit": "Our DFT code often warns that a k-mesh, which is shifted off Γ, lacks the crystal's symmetry. For 107 bulk crystals with that warning, the HSE06 gaps were within 0.1 eV of VASP's. Its effect on the slabs is untested. ", "warnings": ["Cu₂CdGeSe₄'s bare levels, and so the dipole, are those of its partly filled plane, and may be far from a real surface's. So may the line-up, where the crystals hardly bond."]}, "run_times": ["structure search with the learned potential PET-MAD and D3 (82 atoms): 252 s on 16 vCPUs (AMD EPYC).", "r²SCAN+rVV10 potentials and edges of a bulk crystal in our DFT code, 2 runs (8 to 20 atoms): 15 s each on 16 vCPUs (AMD EPYC).", "HSE06 band edges of a bulk crystal in our DFT code (8 atoms): 19 s on 16 vCPUs (AMD EPYC).", "HSE06 band edges of a bulk crystal in our DFT code (20 atoms): 12 s on 60 vCPUs (AMD EPYC).", "r²SCAN+rVV10 relaxation of a slab in our DFT code, 5 runs (32 to 82 atoms): 81 to 476 s each on 16 vCPUs (AMD EPYC, Intel Xeon).", "r²SCAN+rVV10 single point of a slab in our DFT code, 5 runs (32 to 82 atoms): 44 to 202 s each on 16 vCPUs (Intel Xeon)."]}